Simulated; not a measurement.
{"formula": "Ag2B2SeS3", "space_group": "C2", "property": "orbital make-up of the electronic states", "method": {"name": "r²SCAN, with Löwdin's projections of the states", "program": "our DFT code", "known_error": "In our tests on 61 crystals, our DFT code and VASP agreed within 0.05 eV on a centre and 1 point on a share nine times in ten, but another choice of orbitals often changes a share by 10 to 60% of itself, and typically moves a centre by 0.1 eV, or by 0.3 for an early metal's d and 0.7 for a metal's p."}, "notes": ["Our DFT code projects the states on free atoms' orbitals, made orthogonal by Löwdin's method, and our own script averages over energy, so counts and shares are approximate.", "A shell's centre is the mean energy of the middle 80% of its filled states, over all its element's atoms, and its marks are the means around their 10% and 90% points. Its count includes its share of the bonds, so a formally empty shell has one too.", "Energies are from the valence-band top, and states are counted down to −12 eV, or −17 for B 2p, Se 4p and S 3p. A shell may have gaps between its marks, so its centre is a mean and needn't be a level. Weight in a distant band can pull a mark far out, and the centre too.", "The shares of the highest filled and the lowest empty state are means over any states that are degenerate with them. Those within 0.3 eV can differ, since a flatter band nearby can outweigh that state.", "These states are calculated without spin–orbit coupling, which would split Se 4p.", "The remaining notes are on the crystal's structure and ground state.", "r²SCAN puts Cu's and Ag's filled d levels too high, so such a compound's gap is typically 0.6 to 1.1 eV too narrow, and can close."], "caution": "Some of these results are doubtful; see the notes after them.", "structure": {"cell": {"a": 10.075, "b": 5.472, "c": 5.699, "beta": 121.21}, "sites": [["Ag", "4c", 0.1391, 0, 0.8991], ["B", "4c", 0.1289, 0.463, 0.3893], ["Se", "2a", 0, 0.6348, 0], ["S", "2b", 0, 0.296, 0.5], ["S", "4c", 0.2593, 0.2235, 0.3529]], "relaxed_in": "r²SCAN", "starting_structure": "a guess, made by putting other elements into a known structure and scaling its cell"}, "values": {"filled_shells": {"Ag 4d": {"electrons_per_atom": 9.9, "centre_eV": -3.38, "lower_mark_eV": -4.7, "upper_mark_eV": -1.6}, "B 2p": {"electrons_per_atom": 2.3, "centre_eV": null, "lower_mark_eV": null, "upper_mark_eV": -2.6}, "Se 4p": {"electrons_per_atom": 4.4, "centre_eV": -3.17, "lower_mark_eV": -6.8, "upper_mark_eV": -0.5}, "S 3p": {"electrons_per_atom": 4.4, "centre_eV": -3.98, "lower_mark_eV": -7.7, "upper_mark_eV": -0.8}}, "shares_within_0.3_eV_of_the_valence_band_top_percent": {"S 3p": 45, "Ag 4d": 25, "Se 4p": 23, "B 2p": 2, "the rest": 5}, "shares_within_0.3_eV_of_the_conduction_band_bottom_percent": {"B 2p": 37, "S 3p": 5, "Se 4p": 4, "Ag 4d": 1, "the rest": 53}, "shares_of_the_highest_filled_state_percent": {"Se 4p": 40, "S 3p": 27, "Ag 4d": 22, "B 2p": 5, "the rest": 6}, "shares_of_the_lowest_empty_state_percent": {"B 2p": 38, "S 3p": 4, "Se 4p": 4, "Ag 4d": 1, "the rest": 54}}, "ground_state": {"method": "r²SCAN", "program": "our DFT code", "energy_above_hull_meV_per_atom": 83, "magnetic_order": "none"}, "notes_on_the_results": {"notes": ["Part of B 2p lies far down, among the s bands, which pull its lower mark down to −14.0 eV, and can pull its centre too, which comes out at −7.14 eV, so neither is given as a value.", "The rest of the states lies in shells that aren't named, such as most elements' outer s, or in no orbital, as between the atoms. At the conduction-band bottom it is so large that the named shells are a poor description. Most metals' empty p shells aren't projected on, so their neighbours' counts and shares take in part of that weight."]}, "run_times": {"this_property": ["Our DFT code, r²SCAN single point with density of states (8 atoms, 180 k-points, 2,028-point k-mesh for the density of states): 28 s on 16 vCPUs (AMD EPYC)."]}}